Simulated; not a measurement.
{"formula": "Ba4LaIr3O12", "space_group": "C2/m", "property": "orbital make-up of the electronic states", "method": {"name": "r²SCAN, with Löwdin's projections of the states", "program": "our DFT code", "known_error": "In our tests on 61 crystals, our DFT code and VASP agreed within 0.05 eV on a centre and 1 point on a share nine times in ten, but another choice of orbitals often changes a share by 10 to 60% of itself, and typically moves a centre by 0.1 eV, or by 0.3 for an early metal's d and 0.7 for a metal's p."}, "notes": ["Our DFT code projects the states on free atoms' orbitals, made orthogonal by Löwdin's method, and our own script averages over energy, so counts and shares are approximate.", "A shell's centre is the mean energy of the middle 80% of its filled states, over all its element's atoms, and its marks are the means around their 10% and 90% points. Its count includes its share of the bonds, so a formally empty shell has one too.", "What a shell has below the lowest energy that is counted, as in the 2s bands of N, O and F, is left out, so its count can be short.", "Energies are from the valence-band top, and states are counted down to −12 eV, or −17 for Ba 5p. A shell may have gaps between its marks, so its centre is a mean and needn't be a level. Weight in a distant band can pull a mark far out, and the centre too.", "The shares of the highest filled and the lowest empty state are means over any states that are degenerate with them. Those within 0.3 eV can differ, since a flatter band nearby can outweigh that state.", "The rest of the states lies in shells that aren't named, such as most elements' outer s, or in no orbital, as between the atoms. Most metals' empty p shells aren't projected on, so their neighbours' counts and shares take in part of that weight.", "The empty d shell of Ba is projected on for the shares, and not for the counts.", "The d shells of Ba and La are wide enough to take in part of the neighbours' states, so their weight in the filled states can be too high.", "The f shell of La is empty in the free atom, so its count is mixed in from other states, and its weight in the filled states depends much on the projection.", "These states are calculated without spin–orbit coupling, which would split Ba 5p and Ir 5d, and could mix or swap the make-up of the band edges.", "The remaining notes are on the crystal's structure and ground state.", "The ground state's two gaps alone don't show whether spin–orbit coupling has inverted the bands.", "The magnetic orders were compared without spin–orbit coupling, which is strong on Ir, and can change which is lowest.", "r²SCAN can choose the wrong magnetic order, or give one to a crystal that really has none."], "caution": "The crystal's structure or ground state is in some doubt; see the notes after the results.", "structure": {"cell": {"a": 10.251, "b": 5.995, "c": 10.751, "beta": 111.83}, "sites": [["Ba", "4i", 0.1281, 0, 0.3905], ["Ba", "4i", 0.2732, 0, 0.8428], ["La", "2a", 0, 0, 0], ["Ir", "2d", 0, 0.5, 0.5], ["Ir", "4i", 0.4324, 0, 0.2482], ["O", "4i", 0.2473, 0, 0.1127], ["O", "4i", 0.374, 0, 0.6061], ["O", "8j", 0.0111, 0.2641, 0.8465], ["O", "8j", 0.1129, 0.2637, 0.6328]], "relaxed_in": "r²SCAN", "starting_structure": "a guess, made by putting other elements into another crystal's structure, and relaxing or resizing it with learned potentials"}, "values": {"filled_shells": {"Ba 5p": {"electrons_per_atom": 5.9, "centre_eV": -12.36, "lower_mark_eV": -12.6, "upper_mark_eV": -11.7}, "La 5d": {"electrons_per_atom": 1.3, "centre_eV": -3.66, "lower_mark_eV": -6.4, "upper_mark_eV": -1.0}, "La 4f": {"electrons_per_atom": 0.3, "centre_eV": -2.72, "lower_mark_eV": -5.1, "upper_mark_eV": -0.5}, "Ir 5d": {"electrons_per_atom": 6.5, "centre_eV": -4.1, "lower_mark_eV": -6.9, "upper_mark_eV": -0.4}, "O 2p": {"electrons_per_atom": 4.9, "centre_eV": -3.66, "lower_mark_eV": -6.3, "upper_mark_eV": -1.4}}, "shares_within_0.3_eV_of_the_valence_band_top_percent": {"Ir 5d": 50, "O 2p": 43, "Ba 5d": 3, "La 5d": 1, "La 4f": 1, "the rest": 2}, "shares_within_0.3_eV_of_the_conduction_band_bottom_percent": {"Ir 5d": 52, "O 2p": 41, "Ba 5d": 3, "La 5d": 1, "La 4f": 1, "the rest": 2}, "shares_of_the_highest_filled_state_percent": {"Ir 5d": 49, "O 2p": 45, "Ba 5d": 3, "La 5d": 1, "the rest": 2}, "shares_of_the_lowest_empty_state_percent": {"Ir 5d": 52, "O 2p": 38, "Ba 5d": 3, "La 5d": 3, "La 4f": 1, "the rest": 3}}, "ground_state": {"method": "r²SCAN", "program": "our DFT code", "energy_above_hull_meV_per_atom": 0, "magnetic_order": "antiferromagnetic"}, "notes_on_the_results": {"notes": ["The highest energy at which Ba 5p holds most of the states is −12.11 eV, and the next band begins 4.15 eV above that.", "The remaining notes are on the crystal's structure and ground state.", "Without a U, the gap in r²SCAN of a compound with moments on an open d shell can be several times too narrow."]}, "run_times": {"this_property": ["Our DFT code, r²SCAN single point with density of states, 2 runs (20 atoms, 6×6×6 k-mesh, 11×11×11 k-mesh for the density of states, spin-polarised): 6.7 to 6.8 min each on 16 vCPUs (AMD EPYC).", "Of these, the runs added for the analysis of the shells (methods run: r²SCAN) used 1.8 vCPU-hours.", "Of these, the runs added for the analysis of the band edges (methods run: r²SCAN) used 1.8 vCPU-hours.", "A calculation may also rest on runs that weren't added for it."]}}